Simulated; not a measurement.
{"property": "nucleation of a metal on a surface: a small cluster, flat against heaped", "metal": "Au", "atoms": 4, "substrate": "bare monoclinic HfO₂(-111)", "series": ["Au clusters on bare monoclinic HfO₂(-111), by the number of atoms", "Clusters of 4 atoms on bare monoclinic HfO₂(-111), by the metal", "Clusters of 4 Au atoms, by the substrate"], "slab": "The slab was cut from the bulk crystal, with 3 trilayers, of which the lowest is held. Its back is bare and relaxed. Its cell has 108 atoms.", "method": "Plane-wave PAW DFT, with a dipole correction, a 2×2 k-mesh and 0.03 eV of Gaussian smearing, from which the energies are extrapolated to none. r²SCAN+rVV10 (cutoff 570 eV) chose the structures. PBEsol (510 eV) and rev-vdW-DF2 (510 eV) relaxed those again wherever they give a value, with no wider search. All are on r²SCAN+rVV10's lattice. HSE06+D3(BJ) (510 eV) gives single points on r²SCAN+rVV10's structures. In the DFT code each final energy had a search for lower electronic states with collinear spins, which doesn't try every magnetic order. There is no spin–orbit, zero-point or thermal term, and no vibrations were calculated. The free atom is in each method's lowest state, which needn't be the real atom's.", "search": "The learned potentials PET-MAD-S v1.6.0 and PET-OMat-S v1.0.0 (with D3) and a third one relaxed 450 random, grown and altered starts, and any that split or came within 4.3 Å of its periodic image was dropped. r²SCAN+rVV10 at 450 eV on a 1×1 k-mesh shifted off Γ began to relax 22 of their low structures, and went on with 7, of which 4 had the full settings. A potential also chose some of the relaxations' steps, but every structure here ends on DFT's own forces (at most 0.06 eV/Å, or 0.08 in the other relaxed methods).", "definitions": "A cluster is heaped if an atom sits on top of others, or stands over 1.2 Å above one and clearly further from the slab, so an upright one counts. Any other is called flat, and can be tilted, puckered or even three-dimensional. Either may be a saddle. One under which a bond of the slab has parted counts apart, as reacted. Reactions, alloying and defects weren't searched for. But for their difference, the energies are of the lower of flat and heaped, and a positive binding is a gain.", "known_errors": "This method missed our own marks against measurements. In r²SCAN+rVV10, dimers' binding on metals had a median error of 47% (0.09 eV; always guessing the measured median gives 34%), too strong in 6 of 14, with the right sign in 10 of 11 changes over 0.1 eV. Lone atoms' binding, nearly all on metals, had a median error of 26% (0.53 eV; always guessing the measured median gives 15%), too strong in 21 of 26, with the right sign in 48 of 62 changes over 0.1 eV. Whether the flat cluster of six is the lower gave the observed wetting in 50 of 59 pairs, and wrongly said 'wets' in 9 and 'does not wet' in 0, while guessing that metals alone are wetted gets 50. No nitride, silica or passivated face was among these. A search of twice the effort from another seed, on 25 random pairs of this sort, ended over 0.1 eV lower for 8 of 129 structures and as much higher for 1 (by at most 1.2 eV, or 11% of that one's binding against free atoms). It found 6 forms that the first hadn't, and missed 3. With a denser mesh (and a metal one layer thicker) or a wider sheet, the binding per atom of 12 clusters of four against free atoms moved by at most 0.09 eV (2%). Heaped less flat moved by at most 0.11 eV (10% of its mean size), but for one case whose new search missed the lowest heap, by 2.0 eV.", "note": "Its flat form's atoms differ in height by 0.9 Å, so that form isn't a level layer.", "energies_eV": {"heaped less flat, for the whole cluster (positive if flat is lower)": {"r²SCAN+rVV10": 0.11, "PBEsol": 0.02, "rev-vdW-DF2": 0.0, "HSE06+D3(BJ)": 0.02}, "binding per atom, against lone adatoms": {"r²SCAN+rVV10": 1.18, "PBEsol": 1.32, "rev-vdW-DF2": 1.2, "HSE06+D3(BJ)": 1.22}, "binding of the last atom, against a lone adatom": {"r²SCAN+rVV10": 2.03, "PBEsol": 2.18, "rev-vdW-DF2": 2.05}, "energy per atom over the bulk metal": {"r²SCAN+rVV10": 1.15, "PBEsol": 1.16, "rev-vdW-DF2": 1.03}, "binding per atom, against free atoms": {"r²SCAN+rVV10": 2.67, "PBEsol": 2.57, "rev-vdW-DF2": 2.34, "HSE06+D3(BJ)": 2.4}, "binding against two clusters, of 2 and 2 atoms": {"r²SCAN+rVV10": 0.53, "PBEsol": 0.66, "rev-vdW-DF2": 0.41, "HSE06+D3(BJ)": 0.48}}, "agreement_on_the_sign": {"heaped less flat, for the whole cluster (positive if flat is lower)": "too close to tell, as a value is within 0.05 eV of zero", "binding per atom, against lone adatoms": "all 4 methods agree"}, "reacted_over_the_lowest_intact_in_r²SCAN+rVV10_eV": 0.02, "structures_in_r²SCAN+rVV10": {"surface_cell_ang": [[11.87, 0.0], [-4.94, 11.03]], "flat": {"shape": "planar", "raised_atoms": 0, "distances_between_neighbours_ang": [2.49, 2.56, 2.7, 2.71], "each_atom's_nearest_in_the_slab_ang": ["O 2.16", "O 2.84, Hf 2.98", "O 2.07", "Hf 3.10, O 3.17, O 3.46"], "heights_over_the_clean_slab's_highest_atom_but_H_ang": [1.08, 1.56, 1.18, 1.95], "largest_move_of_a_slab_atom_but_H_ang": 0.48, "bader_charge_e": -0.22, "atoms'_Hirshfeld_moments_muB": [0.0, 0.0, 0.0, 0.0], "moment_of_the_cell_muB": 0.0, "highest_filled_and_lowest_empty_level_on_the_mesh_from_the_vacuum_eV": [-5.87, -3.6], "binding_within_the_cluster_lifted_off_and_frozen_eV": 6.68, "binding_of_that_frozen_cluster_to_the_slab_eV": 4.01, "distance_to_its_periodic_image_ang": 7.1, "atoms_from_its_middle_ang": ["Au -1.04 2.81 -0.36", "Au 0.06 0.62 0.12", "Au -0.71 -1.93 -0.26", "Au 1.69 -1.50 0.51"], "nearest_slab_atoms_ang": ["O -2.27 -2.68 -1.40", "O -1.61 4.60 -1.43", "O 0.70 -3.68 -1.99", "O 1.47 0.01 -2.27", "O -1.80 2.26 -3.05", "Hf -0.46 3.85 -2.97", "Hf -0.56 0.45 -2.79", "O 1.39 3.83 -1.95", "Hf 1.90 -2.03 -2.54", "O -0.18 -1.57 -3.35", "Hf -1.13 -3.51 -2.97", "O -2.50 -0.09 -2.37"]}, "heaped": {"shape": "planar", "raised_atoms": 1, "distances_between_neighbours_ang": [2.51, 2.52, 2.67, 2.73], "each_atom's_nearest_in_the_slab_ang": ["O 2.06", "Hf 3.12, O 3.20, O 3.43", "O 2.17", "O 4.05"], "heights_over_the_clean_slab's_highest_atom_but_H_ang": [1.65, 1.71, 1.02, 3.41], "largest_move_of_a_slab_atom_but_H_ang": 0.36, "bader_charge_e": -0.18, "atoms'_Hirshfeld_moments_muB": [0.0, 0.0, 0.0, 0.0], "moment_of_the_cell_muB": 0.0, "highest_filled_and_lowest_empty_level_on_the_mesh_from_the_vacuum_eV": [-5.82, -3.18], "binding_within_the_cluster_lifted_off_and_frozen_eV": 6.68, "binding_of_that_frozen_cluster_to_the_slab_eV": 3.9, "distance_to_its_periodic_image_ang": 8.3, "atoms_from_its_middle_ang": ["Au -0.35 2.13 -0.30", "Au 0.08 -0.56 -0.24", "Au -0.90 -2.76 -0.93", "Au 1.17 1.19 1.46"], "nearest_slab_atoms_ang": ["O -1.31 2.96 -1.93", "O -1.96 -4.38 -1.92", "Hf -0.30 -1.34 -3.23", "O -2.31 -1.90 -3.23", "O 1.66 2.05 -2.47", "Hf -0.19 2.08 -3.45", "O 0.11 -3.33 -3.89", "O 1.75 -1.78 -2.67", "Hf -3.54 -3.52 -2.90"]}, "reacted": {"shape": "planar", "distances_between_neighbours_ang": [2.51, 2.53, 2.67, 2.75], "each_atom's_nearest_in_the_slab_ang": ["O 3.12, Hf 3.13, O 3.31", "O 2.12", "O 2.07", "O 3.13"], "heights_over_the_clean_slab's_highest_atom_but_H_ang": [1.68, 1.05, 1.09, 2.22], "slab_bonds_parted": {"Hf–O": 1}, "largest_move_of_a_slab_atom_but_H_ang": 1.16, "bader_charge_e": -0.18, "atoms'_Hirshfeld_moments_muB": [0.0, 0.0, 0.0, 0.0], "moment_of_the_cell_muB": 0.0, "highest_filled_and_lowest_empty_level_on_the_mesh_from_the_vacuum_eV": [-5.99, -3.56], "distance_to_its_periodic_image_ang": 7.2, "atoms_from_its_middle_ang": ["Au -0.49 0.34 0.17", "Au -2.15 2.11 -0.46", "Au 0.61 -2.10 -0.42", "Au 2.04 -0.35 0.71"], "nearest_slab_atoms_ang": ["O -0.46 -3.53 -1.48", "O -3.04 3.74 -1.49", "Hf -1.90 0.52 -2.62", "O -0.78 -1.14 -2.77", "O 0.08 3.84 -1.51", "Hf 1.20 -0.46 -2.91", "O 0.03 1.29 -2.76", "O 3.15 -0.85 -2.18", "O 1.59 -2.43 -3.49", "O 2.42 -4.35 -1.99", "O -3.84 1.36 -3.28"]}}, "states_in_HSE06+D3(BJ)": {"flat": {"moment_of_the_cell_muB": 0.0, "highest_filled_and_lowest_empty_level_on_the_mesh_from_the_vacuum_eV": [-6.1, -3.22]}, "heaped": {"moment_of_the_cell_muB": 0.0, "highest_filled_and_lowest_empty_level_on_the_mesh_from_the_vacuum_eV": [-6.02, -2.83]}, "clean slab": {"band_edges_from_the_vacuum_on_a_2x2_mesh_through_Gamma_eV": [-7.52, -1.91]}, "D3's_part_of_heaped_less_flat_which_can_jump_with_coordination_eV": 0.29}, "lone_adatom": {"binding_against_the_free_atom_eV": {"r²SCAN+rVV10": 1.49, "PBEsol": 1.25, "rev-vdW-DF2": 1.14, "HSE06+D3(BJ)": 1.18}, "in_r²SCAN+rVV10": {"each_atom's_nearest_in_the_slab_ang": ["O 2.19"], "heights_over_the_clean_slab's_highest_atom_but_H_ang": [1.06], "largest_move_of_a_slab_atom_but_H_ang": 0.38, "bader_charge_e": -0.11, "atoms'_Hirshfeld_moments_muB": [0.7], "moment_of_the_cell_muB": 1.0, "highest_filled_and_lowest_empty_level_on_the_mesh_from_the_vacuum_eV": [-5.52, -4.09]}}, "free_atom's_unpaired_electrons": {"r²SCAN+rVV10": 1.0, "PBEsol": 1.0, "rev-vdW-DF2": 1.0, "HSE06+D3(BJ)": 1.0}, "bulk_metal_cohesive_energy_eV": {"r²SCAN+rVV10": 3.82, "PBEsol": 3.73, "rev-vdW-DF2": 3.37}, "clean_slab_in_r²SCAN+rVV10": {"band_edges_from_the_vacuum_on_a_2x2_mesh_through_Gamma_eV": [-6.84, -2.35]}, "other_runs": "Those of the lone adatom, the clean slab and the other references are in this pair's record of two atoms, and each smaller cluster's in its own.", "run_times": ["relaxations with a learned potential, and not DFT, 5 runs (112 atoms): 1 to 33 s each on one shared H100.", "search for a cluster's structures on the learned potential PET-MAD-S v1.6.0 (112 atoms): 1,114 s on 8 vCPUs (AMD EPYC).", "search for a cluster's structures on the learned potential PET-OMat-S v1.0.0 (112 atoms): 774 s on 8 vCPUs (AMD EPYC).", "r²SCAN+rVV10 points of a first look at a cluster, in the DFT code, 11 runs (112 atoms): 179 to 277 s each on 8 vCPUs (AMD EPYC, Intel Xeon).", "r²SCAN+rVV10 points of a first look at a cluster (first steps chosen on PET-MAD-S v1.6.0, corrected to them), in the DFT code, 6 runs (112 atoms): 216 to 348 s each on 8 vCPUs (AMD EPYC, Intel Xeon).", "r²SCAN+rVV10 points of a first look at a cluster (first steps chosen on PET-OMat-S v1.0.0, corrected to them), in the DFT code, 5 runs (112 atoms): 200 to 278 s each on 8 vCPUs (AMD EPYC, Intel Xeon).", "r²SCAN+rVV10 points that relax a cluster (first steps chosen on PET-OMat-S v1.0.0, corrected to them), in the DFT code (112 atoms): 51 s on 8 vCPUs (AMD EPYC).", "r²SCAN+rVV10 points that relax a cluster, in the DFT code, 2 runs (112 atoms): 66 to 114 s each on 8 vCPUs (AMD EPYC).", "r²SCAN+rVV10 points that relax a cluster (first steps chosen on PET-MAD-S v1.6.0, corrected to them), in the DFT code, 2 runs (112 atoms): 71 to 152 s each on 8 vCPUs (AMD EPYC).", "r²SCAN+rVV10 points that relax a cluster, with the search for lower states (first steps chosen on PET-OMat-S v1.0.0, corrected to them), in the DFT code, 2 runs (112 atoms): 574 to 585 s each on 16 vCPUs (AMD EPYC).", "r²SCAN+rVV10 points that relax a cluster, with the search for lower states, in the DFT code (112 atoms): 423 s on 16 vCPUs (AMD EPYC).", "r²SCAN+rVV10 points that relax a cluster, with the search for lower states (first steps chosen on PET-MAD-S v1.6.0, corrected to them), in the DFT code (112 atoms): 498 s on 16 vCPUs (AMD EPYC).", "PBEsol points that relax a cluster, with the search for lower states (first steps chosen on PET-OMat-S v1.0.0, corrected to them), in the DFT code, 2 runs (112 atoms): 223 to 240 s each on 16 vCPUs (AMD EPYC).", "rev-vdW-DF2 points that relax a cluster, with the search for lower states (first steps chosen on PET-OMat-S v1.0.0, corrected to them), in the DFT code, 2 runs (112 atoms): 221 to 240 s each on 16 vCPUs (AMD EPYC).", "HSE06+D3(BJ) single point of a cluster on its slab, with the search for lower states, in the DFT code (112 atoms): 96 s on one H100.", "r²SCAN+rVV10 single points of a cluster lifted off its slab, with the search for lower states, in the DFT code, 2 runs (4 atoms): 81 to 95 s each on 8 vCPUs (AMD EPYC).", "HSE06+D3(BJ) single point of a cluster on its slab, with the search for lower states, in the DFT code (112 atoms): 88 s on one H200."]}